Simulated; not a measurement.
{"material": "Pnma Ca₂SiO₄(100) on Pmn2₁ Cu₂MgSiSe₄(110)", "family": "junctions of semiconductors and insulators", "design": {"substrate": "Cu2MgSiSe4", "film": "Ca2SiO4", "fit": 1}, "method": "One abrupt interface between two stoichiometric slabs in vacuum, at 0 K, with the film strained to the substrate. Indices are on the axes of each space group's standard setting. Each crystal was relaxed beforehand in r²SCAN+rVV10 in VASP. The learned potential PET-MAD ranked its faces and endings, and with D3 chose the arrangement, and but for magnetic metals and some other magnets set the film's thinning and inner displacements and each slab's far face, which DFT holds as they are. r²SCAN+rVV10 in our DFT code (PAW, 480 eV, dipole correction) relaxed up to 6 Å on each side of the interface, and the same atoms of each slab alone, for up to three pairs of endings. The values are those of the pair with the highest work of separation less the cost of its two cuts, which is the potential's less what the bare slabs gain in DFT. Band edges are those of the unstrained bulk crystals in HSE06, plus any spin–orbit shift from r²SCAN in VASP, lined up by the atoms' potentials in each slab's middle, and followed to the interface along any field there.", "check_against_measurements": {"summary": "The valence offsets were compared with published measurements on 103 pairs, whatever face was measured, and the conduction offsets on 40, many of them derived from measured gaps. They were 0.91 and 0.93 eV off (root mean square). Half of the valence offsets were within 0.38 eV, but 19 missed by over 1 eV, and the worst by 3.9 eV. Sorted afterwards, those with a face that is said to be made neutral by a partly filled plane, or with a warning of a field, did no better than predicting no change, and those with a gap of over 6 eV were about 1.2 eV off. The work and the dipole are unchecked. About a fifth of the library was added after this comparison: most of its magnets, ordered alloys and semimetals, every crystal of over 24 atoms, and those with Pr, Nd or a noble gas.", "properties": {"valence offset": {"bar": "missed, with a mean error in a change of 0.92 eV, against a bar of 0.35 and 1.76 for predicting no change", "least_change_taken_as_resolved": "0.95 eV"}, "conduction offset": {"bar": "missed, with a mean error in a change of 0.70 eV, against a bar of 0.35 and 1.42 for predicting no change", "least_change_taken_as_resolved": "0.95 eV"}}}, "warnings": ["Only those faces of Ca₂SiO₄ that have small cells were tried, so it may have one of lower energy.", "Nothing tests how far the two crystals would react in time, or whether this interface could be grown. Other faces, endings or oxygen contents can give very different values."], "substrate": {"formula": "Cu2MgSiSe4", "space_group": "Pmn2_1", "lattice_lengths_A": [7.916, 6.763, 6.495], "face": "(110)", "cells_in_the_ending": 1, "outer_planes_before_relaxing": "MgSe, CuSe at 0.4 Å, CuSe at 1.3 Å, SiSe at 1.8 Å", "on_the_relaxed_bare_face": "each element's outermost atom lies at a depth of 0.0 Å for Se, 1.0 Å for Cu, 1.0 Å for Mg and 1.7 Å for Si", "hse06_gap_eV": 2.12, "r2scan_rvv10_gap_without_spin_orbit_coupling_eV": 1.35, "spin_orbit_coupling_included": true, "bare_ionisation_energy_eV": 5.66, "bare_electron_affinity_eV": 3.54}, "film": {"formula": "Ca2SiO4", "space_group": "Pnma", "lattice_lengths_A": [11.174, 6.745, 5.072], "face": "(100)", "cells_in_the_ending": 1, "outer_planes_before_relaxing": "Ca, O₂ at 0.6 Å, SiO at 1.4 Å, O at 2.0 Å", "on_the_relaxed_bare_face": "each element's outermost atom lies at a depth of 0.0 Å for Ca, 0.4 Å for O and 1.1 Å for Si", "note": "The lattice lengths are the unstrained crystal's, and the bare levels the strained film's.", "hse06_gap_eV": 5.93, "r2scan_rvv10_gap_without_spin_orbit_coupling_eV": 4.7, "spin_orbit_coupling_included": false, "bare_ionisation_energy_eV": 5.22, "bare_electron_affinity_eV": -0.71}, "fit": "2 cells of Ca₂SiO₄(100) on 1 of Cu₂MgSiSe₄(110), with [010] along [001], in 67.6 Å² and 192 atoms; the film is strained by +2.6% and −3.7% in the plane and +0.7% along its normal", "values": {"valence_offset_eV": -2.43, "conduction_offset_eV": 1.38, "work_of_separation_J_per_m2": 0.97, "shortest_distance_across_A": 2.11, "interface_dipole_eV": -2.87, "alignment": "straddling (type I), with the lower conduction edge in Cu₂MgSiSe₄ and the higher valence edge in Cu₂MgSiSe₄"}, "standard_errors": {}, "definitions": {"valence_offset_eV": "The film's valence edge less the substrate's.", "conduction_offset_eV": "The film's conduction edge less the substrate's.", "work_of_separation_J_per_m2": "The energy to part the interface into two relaxed slabs, with the film still strained.", "shortest_distance_across_A": "The shortest distance between an atom of the substrate and one of the film.", "interface_dipole_eV": "How far joining raises the film's levels against the substrate's, from where a common vacuum level puts them."}, "search": ["the learned potential PET-MAD, with D3's dispersion, relaxed 32 placings, and has a work of separation of 1.04 J/m² for this one", "Cu₂MgSiSe₄ ends, before relaxing and in one cell of its face, in MgSe, CuSe at 0.4 Å, CuSe at 1.3 Å, SiSe at 1.8 Å", "Ca₂SiO₄ ends, before relaxing and in one cell of its face, in Ca, O₂ at 0.6 Å, SiO at 1.4 Å, O at 2.0 Å"], "other_endings": [], "bonding": "shortest distance across 2.11 Å (O–Mg, the film's atom first); contacts within 1.17 times their covalent radii and 0.7 Å of both atoms' shortest: O–Mg 4.4 per nm² at 2.11–2.14 Å, Si–Mg 1.5 per nm² at 2.77 Å, Ca–Cu 1.5 per nm² at 2.88 Å, Ca–Se 5.9 per nm² at 2.99–3.30 Å", "structure": {"cell_A": [[6.495, 0.0, 0.0], [0.0, 10.411, 0.0], [0.0, 0.0, 61.44]], "symbols": "Mg Se Cu Se Cu Se Si Se Se Si Se Cu Se Cu Se Mg Mg Se Cu Se Cu Se Si Se Se Si Se Cu Se Cu Se Mg Mg Se Cu Se Cu Se Si Se Se Si Se Cu Se Cu Se Mg Mg Se Cu Se Cu Se Si Se Se Si Se Cu Se Cu Se Mg Mg Se Cu Se Cu Se Si Se Se Si Se Cu Se Cu Se Mg Ca O O Si O O Ca Ca O O Si O O Ca Ca O O Si O O Ca Ca O O Si O O Ca Ca O O Si O O Ca Ca O O Si O O Ca Ca O O Si O O Ca Ca O O Si O O Ca Ca O O Si O O Ca Ca O O Si O O Ca Ca O O Si O O Ca Ca O O Si O O Ca Ca O O Si O O Ca Ca O O Si O O Ca Ca O O Si O O Ca Ca O O Si O O Ca", "substrate_atoms": 80, "positions_from_the_learned_potential_A": [[6.12, 7.32, 7.93], [3.87, 6.82, 6.91], [3.12, 8.77, 7.96], [0.9, 9.46, 7.48], [6.1, 3.32, 8.86], [3.95, 3.35, 8.06], [3.26, 5.42, 8.6], [0.95, 5.29, 8.66], [4.3, 10.22, 9.39], [0.1, 10.11, 9.5], [0.98, 1.76, 9.91], [3.43, 2.02, 9.94], [4.07, 6.18, 10.66], [6.49, 6.36, 10.6], [0.73, 8.61, 11.14], [3.32, 8.62, 11.16], [0.08, 2.63, 12.13], [3.99, 2.6, 12.17], [3.24, 4.85, 12.54], [0.86, 5.07, 12.54], [6.49, 9.43, 13.28], [4.1, 9.46, 13.49], [3.3, 1.18, 13.83], [1.01, 1.09, 13.93], [4.26, 5.82, 14.49], [0.06, 5.74, 14.59], [0.86, 7.86, 14.93], [3.24, 7.9, 15.14], [4.1, 1.85, 15.88], [6.49, 2.06, 15.88], [0.74, 4.32, 16.25], [3.33, 4.29, 16.29], [0.08, 8.65, 17.27], [3.99, 8.61, 17.32], [3.24, 0.46, 17.68], [0.86, 0.68, 17.68], [6.49, 5.03, 18.42], [4.1, 5.07, 18.63], [3.3, 7.2, 18.98], [1.01, 7.11, 19.08], [4.26, 1.43, 19.63], [0.06, 1.35, 19.73], [0.86, 3.47, 20.07], [3.24, 3.51, 20.28], [4.1, 7.87, 21.02], [6.49, 8.08, 21.02], [0.74, 10.34, 21.39], [3.33, 10.3, 21.43], [0.08, 4.26, 22.42], [3.99, 4.22, 22.46], [3.24, 6.48, 22.82], [0.86, 6.7, 22.83], [6.49, 0.64, 23.56], [4.1, 0.68, 23.77], [3.3, 2.8, 24.12], [1.01, 2.72, 24.22], [4.26, 7.45, 24.77], [0.06, 7.37, 24.87], [0.86, 9.49, 25.21], [3.24, 9.53, 25.43], [4.1, 3.47, 26.16], [6.49, 3.69, 26.17], [0.75, 5.94, 26.51], [3.32, 5.9, 26.54], [0.05, 10.23, 27.55], [3.96, 10.35, 27.56], [3.25, 2.24, 28.17], [0.84, 2.27, 27.93], [0.01, 6.74, 28.62], [4.13, 6.75, 28.83], [3.36, 8.89, 29.21], [1.06, 8.75, 29.44], [4.27, 2.92, 30.26], [0.05, 3.07, 29.93], [0.81, 5.17, 30.28], [3.09, 4.89, 29.9], [4.2, 9.53, 31.19], [6.27, 0.02, 30.51], [0.95, 1.79, 31.61], [3.56, 1.45, 32.68], [3.61, 1.79, 54.53], [5.5, 2.71, 54.11], [1.71, 2.72, 54.11], [0.36, 2.1, 53.41], [0.36, 0.49, 53.27], [3.6, 0.61, 52.76], [1.94, 4.31, 52.34], [5.27, 4.31, 52.35], [0.36, 2.79, 51.89], [3.61, 2.92, 51.32], [3.61, 1.3, 51.23], [4.9, 0.61, 50.51], [2.31, 0.61, 50.51], [0.36, 1.67, 49.9], [3.61, 4.25, 49.22], [5.56, 3.21, 48.56], [1.66, 3.19, 48.55], [0.36, 3.89, 47.82], [0.35, 0.32, 47.8], [3.6, 0.1, 47.18], [1.98, 1.67, 46.74], [5.23, 1.67, 46.74], [0.36, 3.24, 46.3], [3.61, 3.02, 45.68], [3.6, 9.85, 45.67], [4.9, 0.13, 44.93], [2.31, 0.15, 44.93], [0.36, 9.5, 44.26], [3.6, 1.69, 43.59], [5.56, 2.75, 42.93], [1.65, 2.74, 42.93], [0.36, 2.05, 42.19], [0.37, 0.42, 42.17], [3.61, 0.63, 41.56], [1.98, 4.27, 41.11], [5.23, 4.27, 41.11], [0.35, 2.71, 40.67], [3.59, 2.92, 40.05], [3.61, 1.29, 40.04], [4.9, 0.59, 39.3], [2.31, 0.6, 39.3], [0.36, 1.65, 38.64], [3.61, 4.28, 37.97], [5.57, 3.23, 37.36], [1.66, 3.21, 37.33], [0.36, 3.93, 36.61], [0.34, 0.3, 36.49], [3.59, 0.24, 36.06], [1.96, 1.73, 35.55], [5.2, 1.76, 35.59], [0.34, 3.25, 35.1], [3.59, 2.93, 34.16], [3.61, 9.89, 34.61], [4.88, 0.24, 33.83], [2.33, 0.17, 33.79], [0.33, 9.64, 33.21], [3.61, 6.99, 54.53], [5.5, 7.92, 54.11], [1.71, 7.92, 54.11], [0.36, 7.3, 53.41], [0.36, 5.69, 53.27], [3.6, 5.81, 52.76], [1.94, 9.52, 52.34], [5.27, 9.52, 52.35], [0.36, 7.99, 51.89], [3.61, 8.13, 51.32], [3.61, 6.51, 51.23], [4.9, 5.82, 50.51], [2.31, 5.82, 50.51], [0.36, 6.88, 49.9], [3.61, 9.46, 49.22], [5.56, 8.41, 48.56], [1.66, 8.4, 48.55], [0.36, 9.1, 47.82], [0.35, 5.52, 47.8], [3.6, 5.31, 47.18], [1.98, 6.87, 46.74], [5.23, 6.87, 46.74], [0.36, 8.44, 46.3], [3.61, 8.23, 45.68], [3.6, 4.65, 45.67], [4.9, 5.34, 44.93], [2.31, 5.35, 44.93], [0.36, 4.3, 44.26], [3.6, 6.9, 43.59], [5.56, 7.96, 42.93], [1.65, 7.94, 42.93], [0.36, 7.25, 42.19], [0.37, 5.62, 42.17], [3.61, 5.84, 41.56], [1.98, 9.48, 41.11], [5.23, 9.48, 41.11], [0.35, 7.91, 40.67], [3.59, 8.13, 40.05], [3.61, 6.5, 40.04], [4.9, 5.8, 39.3], [2.31, 5.81, 39.3], [0.36, 6.85, 38.64], [3.61, 9.42, 37.98], [5.56, 8.39, 37.28], [1.65, 8.4, 37.28], [0.35, 9.07, 36.55], [0.37, 5.55, 36.58], [3.62, 5.15, 35.85], [2.03, 6.82, 35.44], [5.21, 6.8, 35.42], [0.36, 8.4, 35.02], [3.63, 8.31, 34.73], [3.6, 4.6, 34.27], [4.96, 5.25, 33.66], [2.23, 5.26, 33.69], [0.36, 4.32, 33.1]], "relaxed_positions_A": [[6.12, 7.32, 7.93], [3.87, 6.82, 6.91], [3.12, 8.77, 7.96], [0.9, 9.46, 7.48], [6.1, 3.32, 8.86], [3.95, 3.35, 8.06], [3.26, 5.42, 8.6], [0.95, 5.29, 8.66], [4.3, 10.22, 9.39], [0.1, 10.11, 9.5], [0.98, 1.76, 9.91], [3.43, 2.02, 9.94], [4.07, 6.18, 10.66], [6.49, 6.36, 10.6], [0.73, 8.61, 11.14], [3.32, 8.62, 11.16], [0.08, 2.63, 12.13], [3.99, 2.6, 12.17], [3.24, 4.85, 12.54], [0.86, 5.07, 12.54], [6.49, 9.43, 13.28], [4.1, 9.46, 13.49], [3.3, 1.18, 13.83], [1.01, 1.09, 13.93], [4.26, 5.82, 14.49], [0.06, 5.74, 14.59], [0.86, 7.86, 14.93], [3.24, 7.9, 15.14], [4.1, 1.85, 15.88], [6.49, 2.06, 15.88], [0.74, 4.32, 16.25], [3.33, 4.29, 16.29], [0.08, 8.65, 17.27], [3.99, 8.61, 17.32], [3.24, 0.46, 17.68], [0.86, 0.68, 17.68], [6.49, 5.03, 18.42], [4.1, 5.07, 18.63], [3.3, 7.2, 18.98], [1.01, 7.11, 19.08], [4.26, 1.43, 19.63], [0.06, 1.35, 19.73], [0.86, 3.47, 20.07], [3.24, 3.51, 20.28], [4.1, 7.87, 21.02], [6.49, 8.08, 21.02], [0.74, 10.34, 21.39], [3.33, 10.3, 21.43], [0.08, 4.26, 22.42], [3.99, 4.22, 22.46], [3.24, 6.48, 22.82], [0.86, 6.7, 22.83], [6.49, 0.64, 23.56], [4.1, 0.68, 23.77], [3.3, 2.8, 24.12], [1.01, 2.72, 24.22], [4.26, 7.45, 24.77], [0.06, 7.37, 24.87], [0.86, 9.49, 25.21], [3.24, 9.53, 25.43], [4.1, 3.47, 26.16], [6.49, 3.69, 26.17], [0.74, 5.95, 26.52], [3.32, 5.9, 26.54], [0.05, 10.22, 27.54], [3.96, 10.35, 27.56], [3.25, 2.24, 28.14], [0.84, 2.27, 27.94], [0.0, 6.75, 28.64], [4.13, 6.74, 28.83], [3.37, 8.89, 29.21], [1.06, 8.75, 29.45], [4.25, 2.91, 30.25], [0.04, 3.07, 29.93], [0.81, 5.18, 30.28], [3.1, 4.9, 29.91], [4.21, 9.54, 31.19], [6.28, 0.03, 30.5], [0.92, 1.8, 31.64], [3.56, 1.44, 32.67], [3.61, 1.78, 54.54], [5.5, 2.71, 54.12], [1.72, 2.71, 54.12], [0.36, 2.09, 53.42], [0.36, 0.48, 53.28], [3.61, 0.6, 52.77], [1.94, 4.31, 52.35], [5.27, 4.31, 52.35], [0.36, 2.78, 51.9], [3.61, 2.92, 51.32], [3.61, 1.3, 51.24], [4.9, 0.61, 50.52], [2.32, 0.61, 50.52], [0.36, 1.67, 49.91], [3.61, 4.25, 49.23], [5.56, 3.2, 48.57], [1.66, 3.19, 48.56], [0.36, 3.89, 47.82], [0.35, 0.31, 47.81], [3.6, 0.1, 47.19], [1.98, 1.66, 46.75], [5.23, 1.66, 46.75], [0.36, 3.23, 46.3], [3.62, 3.02, 45.69], [3.61, 9.85, 45.67], [4.9, 0.13, 44.93], [2.31, 0.14, 44.93], [0.36, 9.5, 44.27], [3.6, 1.69, 43.6], [5.56, 2.75, 42.94], [1.65, 2.73, 42.94], [0.36, 2.04, 42.2], [0.37, 0.41, 42.18], [3.61, 0.63, 41.56], [1.98, 4.27, 41.12], [5.23, 4.27, 41.12], [0.35, 2.7, 40.68], [3.6, 2.92, 40.06], [3.61, 1.29, 40.04], [4.91, 0.59, 39.31], [2.32, 0.6, 39.3], [0.36, 1.64, 38.64], [3.61, 4.27, 37.97], [5.57, 3.23, 37.37], [1.66, 3.21, 37.34], [0.36, 3.93, 36.62], [0.34, 0.3, 36.5], [3.59, 0.25, 36.08], [1.96, 1.73, 35.55], [5.2, 1.76, 35.59], [0.34, 3.26, 35.11], [3.59, 2.93, 34.18], [3.61, 9.89, 34.62], [4.88, 0.23, 33.84], [2.33, 0.16, 33.81], [0.33, 9.63, 33.21], [3.61, 6.99, 54.54], [5.5, 7.92, 54.12], [1.72, 7.92, 54.12], [0.36, 7.3, 53.42], [0.36, 5.69, 53.28], [3.61, 5.81, 52.77], [1.94, 9.51, 52.35], [5.27, 9.51, 52.35], [0.36, 7.99, 51.9], [3.61, 8.12, 51.32], [3.61, 6.5, 51.24], [4.9, 5.81, 50.52], [2.32, 5.81, 50.52], [0.36, 6.87, 49.91], [3.61, 9.45, 49.23], [5.56, 8.41, 48.57], [1.66, 8.39, 48.56], [0.36, 9.1, 47.82], [0.35, 5.52, 47.81], [3.6, 5.3, 47.19], [1.98, 6.87, 46.75], [5.23, 6.87, 46.75], [0.36, 8.44, 46.3], [3.62, 8.22, 45.69], [3.61, 4.64, 45.67], [4.9, 5.33, 44.93], [2.31, 5.35, 44.93], [0.36, 4.29, 44.27], [3.6, 6.89, 43.6], [5.56, 7.95, 42.94], [1.65, 7.94, 42.94], [0.36, 7.25, 42.2], [0.37, 5.62, 42.18], [3.61, 5.84, 41.56], [1.98, 9.47, 41.12], [5.23, 9.48, 41.12], [0.35, 7.91, 40.68], [3.6, 8.12, 40.06], [3.61, 6.49, 40.04], [4.91, 5.79, 39.31], [2.32, 5.8, 39.3], [0.36, 6.85, 38.64], [3.61, 9.42, 37.98], [5.56, 8.39, 37.29], [1.65, 8.4, 37.29], [0.35, 9.07, 36.56], [0.37, 5.55, 36.59], [3.62, 5.16, 35.87], [2.03, 6.82, 35.45], [5.21, 6.8, 35.43], [0.36, 8.4, 35.03], [3.63, 8.31, 34.76], [3.6, 4.6, 34.29], [4.96, 5.26, 33.68], [2.23, 5.27, 33.71], [0.35, 4.33, 33.11]], "largest_force_eV_per_A": 0.075}, "run_times": ["structure search with the learned potential PET-MAD and D3 (192 atoms): 326 s on 16 vCPUs (Intel Xeon).", "r²SCAN+rVV10 potentials and edges of a bulk crystal in our DFT code, 2 runs (16 to 28 atoms): 14 to 15 s each on 16 vCPUs (AMD EPYC).", "HSE06 band edges of a bulk crystal in our DFT code (16 atoms): 12 s on 16 vCPUs (Intel Xeon).", "HSE06 band edges of a bulk crystal in our DFT code (28 atoms): 21 s on 60 vCPUs (AMD EPYC).", "r²SCAN+rVV10 relaxation of a slab in our DFT code, 3 runs (80 to 192 atoms): 130 to 1,044 s each on 16 vCPUs (AMD EPYC, Intel Xeon).", "r²SCAN+rVV10 single point of a slab in our DFT code, 3 runs (80 to 192 atoms): 49 to 351 s each on 16 vCPUs (AMD EPYC, Intel Xeon)."]}